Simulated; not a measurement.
{"formula": "Rb2TiAt6", "space_group": "Fm-3m", "property": "orbital make-up of the electronic states", "method": {"name": "r²SCAN+rVV10, with Löwdin's projections of the states", "program": "our DFT code", "known_error": "In our tests on 61 crystals, our DFT code and VASP agreed within 0.05 eV on a centre and 1 point on a share nine times in ten, but another choice of orbitals often changes a share by 10 to 60% of itself, and typically moves a centre by 0.1 eV, or by 0.3 for an early metal's d and 0.7 for a metal's p."}, "notes": ["Our DFT code projects the states on free atoms' orbitals, made orthogonal by Löwdin's method, and our own script averages over energy, so counts and shares are approximate.", "A shell's centre is the mean energy of the middle 80% of its filled states, over all its element's atoms, and its marks are the means around their 10% and 90% points. Its count includes its share of the bonds, so a formally empty shell has one too.", "Energies are from the valence-band top, and states are counted down to −17 eV. A shell may have gaps between its marks, so its centre is a mean and needn't be a level. Weight in a distant band can pull a mark far out, and the centre too.", "The shares of the highest filled and the lowest empty state are means over any states that are degenerate with them. Those within 0.3 eV can differ, since a flatter band nearby can outweigh that state.", "The rest of the states lies in shells that aren't named, such as most elements' outer s, or in no orbital, as between the atoms. Most metals' empty p shells aren't projected on, so their neighbours' counts and shares take in part of that weight.", "These states are calculated without spin–orbit coupling, which would split At 6p and Rb 4p, and could mix or swap the make-up of the band edges.", "The remaining notes are on the crystal's structure and ground state.", "Nearly all the compounds of At from which the hull is built are copies of like elements' compounds, so a missing competing phase is likelier than usual.", "Spin–orbit coupling, left out unless a result names it, is strong in At. In our r²SCAN tests it raised four astatides' formation energies by 0.2 eV per At atom, lowered KAtF₄'s by as much, and narrowed the astatides' gaps by up to 0.9 eV.", "The ground state's two gaps alone don't show whether spin–orbit coupling has inverted the bands.", "With spin–orbit coupling a gap in r²SCAN+rVV10 is usually too narrow, unless the bands are inverted, so it needn't be nearer the real one than the gap without."], "caution": "The crystal's structure or ground state is in some doubt; see the notes after the results.", "values": {"filled_shells": {"Rb 4p": {"electrons_per_atom": 6.0, "centre_eV": -11.0, "lower_mark_eV": -11.0, "upper_mark_eV": -11.0}, "Ti 3d": {"electrons_per_atom": 2.6, "centre_eV": -2.38, "lower_mark_eV": -4.1, "upper_mark_eV": -1.2}, "At 6p": {"electrons_per_atom": 5.4, "centre_eV": -1.83, "lower_mark_eV": -3.2, "upper_mark_eV": -0.5}}, "shares_within_0.3_eV_of_the_valence_band_top_percent": {"At 6p": 99, "the rest": 1}, "shares_within_0.3_eV_of_the_conduction_band_bottom_percent": {"Ti 3d": 84, "At 6p": 14, "the rest": 2}, "shares_of_the_highest_filled_state_percent": {"At 6p": 100}, "shares_of_the_lowest_empty_state_percent": {"Ti 3d": 89, "At 6p": 6, "the rest": 4}}, "structure": {"cell": {"a": 11.584}, "sites": [["Rb", "8c", 0.25, 0.25, 0.25], ["Ti", "4a", 0, 0, 0], ["At", "24e", 0.2464, 0, 0]], "relaxed_in": "r²SCAN+rVV10", "starting_structure": "a guess, made by putting other elements into another crystal's structure, with its cell estimated from like compounds, by learned potentials and a fit to DFT's volumes"}, "ground_state": {"method": "r²SCAN+rVV10", "program": "our DFT code", "energy_above_hull_meV_per_atom": 0, "magnetic_order": "none"}, "notes_on_the_results": {"notes": ["The highest energy at which Rb 4p holds most of the states is −10.93 eV, and the next band begins 6.40 eV above that.", "The remaining notes are on the crystal's structure and ground state.", "At its size, the gap in r²SCAN+rVV10 is typically 20 to 40% too narrow, by our tests, and can be under half the real one."]}, "run_times": {"this_property": ["Our DFT code, r²SCAN+rVV10 single point with density of states (9 atoms, 5×5×5 k-mesh, 9×9×9 k-mesh for the density of states): 27 s on 16 vCPUs (Intel Xeon)."]}}